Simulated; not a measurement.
{"series": "Ordered monolayers: O–H* + R–SiMe₂(NMe₂) → O–SiMe₂R* + HNMe₂; α-cristobalite SiO₂(101) with 4.9 single silanols per nm²; 2.45 molecules per nm²", "what_changes": "the tail", "about": "These values are gathered from the members' own records, and the series may have further members that aren't given here. A pair of members is compared in the methods that have both. The methods disagree on it if two put it in opposite orders, each by more than any stated margin, and it's otherwise too close to tell if one is within that margin. Signs are counted likewise. A percentage is null where the mean size is within the margin. Agreement between methods doesn't show that they're right.", "quantities": [{"quantity": "the energy of the equation, per molecule, in eV", "methods_and_checks": ["Plane-wave PAW DFT in VASP 6.6.1, at 0 K with no vibrations. rev-vdW-DF2 relaxed the structures, and r²SCAN+rVV10, optB88-vdW and BEEF-vdW are single points on those. These calculations missed our marks against measured monolayers, as their changes of work function are off by 69 to 87%, mostly too negative, and their energies are unchecked. A second, harder search of 55 random layers found a packing over 0.1 eV lower for 3 of them, by up to 0.3 eV (16%). It moved their changes of work function, which depend strongly on the packing, by about 0.14 eV (12%) on average, and by up to 1.6 eV."], "members": [{"member": "R = ethyl", "rev-vdW-DF2": -1.0, "r²SCAN+rVV10": -1.06, "optB88-vdW": -1.2, "BEEF-vdW": -1.07}, {"member": "R = butyl", "rev-vdW-DF2": -1.04, "r²SCAN+rVV10": -1.11, "optB88-vdW": -1.3, "BEEF-vdW": -1.07}, {"member": "R = 1H,1H,2H,2H-perfluorohexyl", "rev-vdW-DF2": -1.11, "r²SCAN+rVV10": -1.21, "optB88-vdW": -1.48, "BEEF-vdW": -1.19}, {"member": "R = pentafluorophenyl", "rev-vdW-DF2": -0.97, "r²SCAN+rVV10": -1.12, "optB88-vdW": -1.27, "BEEF-vdW": -0.96}, {"member": "R = phenyl", "rev-vdW-DF2": -1.01, "r²SCAN+rVV10": -1.09, "optB88-vdW": -1.27, "BEEF-vdW": -1.0}, {"member": "R = benzyl", "rev-vdW-DF2": -1.09, "r²SCAN+rVV10": -1.17, "optB88-vdW": -1.36, "BEEF-vdW": -1.14}, {"member": "R = octyl", "rev-vdW-DF2": -1.31, "r²SCAN+rVV10": -1.36, "optB88-vdW": -1.7, "BEEF-vdW": -1.32}, {"member": "R = 1H,1H,2H,2H-perfluorodecyl", "rev-vdW-DF2": -1.38, "r²SCAN+rVV10": -1.6, "optB88-vdW": -1.95, "BEEF-vdW": -1.63}, {"member": "R = 11-aminoundecyl", "rev-vdW-DF2": -1.6, "r²SCAN+rVV10": -1.63, "optB88-vdW": -2.11, "BEEF-vdW": -1.61}, {"member": "R = 11-hydroxyundecyl", "rev-vdW-DF2": -1.52, "r²SCAN+rVV10": -1.59, "optB88-vdW": -2.03, "BEEF-vdW": -1.46}, {"member": "R = undecyl", "rev-vdW-DF2": -1.52, "r²SCAN+rVV10": -1.56, "optB88-vdW": -2.01, "BEEF-vdW": -1.55}, {"member": "R = 12,12,12-trifluorododecyl", "rev-vdW-DF2": -1.66, "r²SCAN+rVV10": -1.72, "optB88-vdW": -2.21, "BEEF-vdW": -1.68}, {"member": "R = biphenyl-4-yl", "rev-vdW-DF2": -1.29, "r²SCAN+rVV10": -1.4, "optB88-vdW": -1.68, "BEEF-vdW": -1.2}, {"member": "R = dodecyl", "rev-vdW-DF2": -1.53, "r²SCAN+rVV10": -1.59, "optB88-vdW": -2.05, "BEEF-vdW": -1.5}, {"member": "R = octadecyl", "rev-vdW-DF2": -2.05, "r²SCAN+rVV10": -2.09, "optB88-vdW": -2.78, "BEEF-vdW": -1.91}], "agreement": {"margin": 0.1, "all methods": {"on_each_member's_sign": {"agree": 15, "disagree": 0}, "on_each_pair's_order": {"agree": 74, "disagree": 2, "too_close_to_tell": 29}}, "r²SCAN+rVV10 against rev-vdW-DF2": {"on_each_member's_sign": {"agree": 15, "disagree": 0}, "on_each_pair's_order": {"agree": 77, "disagree": 0, "too_close_to_tell": 28}, "mean_difference": -0.0813, "mean_absolute_difference_as_percent_of_the_mean_size": 6.1, "mean_absolute_difference_in_changes_between_members_as_percent_of_their_mean_size": 14.2}, "optB88-vdW against rev-vdW-DF2": {"on_each_member's_sign": {"agree": 15, "disagree": 0}, "on_each_pair's_order": {"agree": 79, "disagree": 0, "too_close_to_tell": 26}, "mean_difference": -0.421, "mean_absolute_difference_as_percent_of_the_mean_size": 31.5, "mean_absolute_difference_in_changes_between_members_as_percent_of_their_mean_size": 48.5}, "BEEF-vdW against rev-vdW-DF2": {"on_each_member's_sign": {"agree": 15, "disagree": 0}, "on_each_pair's_order": {"agree": 76, "disagree": 2, "too_close_to_tell": 27}, "mean_difference": -0.014, "mean_absolute_difference_as_percent_of_the_mean_size": 4.4, "mean_absolute_difference_in_changes_between_members_as_percent_of_their_mean_size": 26.5}}}, {"quantity": "the change of work function, in eV", "methods_and_checks": ["Plane-wave PAW DFT in VASP 6.6.1, at 0 K with no vibrations. rev-vdW-DF2 relaxed the structures, and r²SCAN+rVV10, optB88-vdW and BEEF-vdW are single points on those. These calculations missed our marks against measured monolayers, as their changes of work function are off by 69 to 87%, mostly too negative, and their energies are unchecked. A second, harder search of 55 random layers found a packing over 0.1 eV lower for 3 of them, by up to 0.3 eV (16%). It moved their changes of work function, which depend strongly on the packing, by about 0.14 eV (12%) on average, and by up to 1.6 eV."], "members": [{"member": "R = ethyl", "rev-vdW-DF2": -0.82, "r²SCAN+rVV10": -0.81, "optB88-vdW": -0.82, "BEEF-vdW": -0.81}, {"member": "R = butyl", "rev-vdW-DF2": -0.75, "r²SCAN+rVV10": -0.74, "optB88-vdW": -0.75, "BEEF-vdW": -0.74}, {"member": "R = 1H,1H,2H,2H-perfluorohexyl", "rev-vdW-DF2": 0.17, "r²SCAN+rVV10": 0.19, "optB88-vdW": 0.17, "BEEF-vdW": 0.18}, {"member": "R = pentafluorophenyl", "rev-vdW-DF2": 0.2, "r²SCAN+rVV10": 0.19, "optB88-vdW": 0.2, "BEEF-vdW": 0.22}, {"member": "R = phenyl", "rev-vdW-DF2": -0.8, "r²SCAN+rVV10": -0.8, "optB88-vdW": -0.8, "BEEF-vdW": -0.79}, {"member": "R = benzyl", "rev-vdW-DF2": -0.65, "r²SCAN+rVV10": -0.63, "optB88-vdW": -0.65, "BEEF-vdW": -0.64}, {"member": "R = octyl", "rev-vdW-DF2": -0.76, "r²SCAN+rVV10": -0.75, "optB88-vdW": -0.76, "BEEF-vdW": -0.76}, {"member": "R = 1H,1H,2H,2H-perfluorodecyl", "rev-vdW-DF2": -0.08, "r²SCAN+rVV10": -0.06, "optB88-vdW": -0.08, "BEEF-vdW": -0.07}, {"member": "R = 11-aminoundecyl", "rev-vdW-DF2": -1.52, "r²SCAN+rVV10": -1.52, "optB88-vdW": -1.52, "BEEF-vdW": -1.49}, {"member": "R = 11-hydroxyundecyl", "rev-vdW-DF2": -0.53, "r²SCAN+rVV10": -0.52, "optB88-vdW": -0.53, "BEEF-vdW": -0.51}, {"member": "R = undecyl", "rev-vdW-DF2": -0.74, "r²SCAN+rVV10": -0.73, "optB88-vdW": -0.74, "BEEF-vdW": -0.73}, {"member": "R = 12,12,12-trifluorododecyl", "rev-vdW-DF2": -0.47, "r²SCAN+rVV10": -0.45, "optB88-vdW": -0.47, "BEEF-vdW": -0.46}, {"member": "R = biphenyl-4-yl", "rev-vdW-DF2": -0.69, "r²SCAN+rVV10": -0.68, "optB88-vdW": -0.69, "BEEF-vdW": -0.68}, {"member": "R = dodecyl", "rev-vdW-DF2": -0.63, "r²SCAN+rVV10": -0.62, "optB88-vdW": -0.63, "BEEF-vdW": -0.63}, {"member": "R = octadecyl", "rev-vdW-DF2": -0.65, "r²SCAN+rVV10": -0.63, "optB88-vdW": -0.64, "BEEF-vdW": -0.64}], "agreement": {"margin": 0.3, "all methods": {"on_each_member's_sign": {"agree": 12, "disagree": 0, "too_close_to_tell": 3}, "on_each_pair's_order": {"agree": 49, "disagree": 0, "too_close_to_tell": 56}}, "r²SCAN+rVV10 against rev-vdW-DF2": {"on_each_member's_sign": {"agree": 12, "disagree": 0, "too_close_to_tell": 3}, "on_each_pair's_order": {"agree": 49, "disagree": 0, "too_close_to_tell": 56}, "mean_difference": 0.0107, "mean_absolute_difference_as_percent_of_the_mean_size": 1.9, "mean_absolute_difference_in_changes_between_members_as_percent_of_their_mean_size": 2.1}, "optB88-vdW against rev-vdW-DF2": {"on_each_member's_sign": {"agree": 12, "disagree": 0, "too_close_to_tell": 3}, "on_each_pair's_order": {"agree": 49, "disagree": 0, "too_close_to_tell": 56}, "mean_difference": 0.000667, "mean_absolute_difference_as_percent_of_the_mean_size": 0.1, "mean_absolute_difference_in_changes_between_members_as_percent_of_their_mean_size": 0.3}, "BEEF-vdW against rev-vdW-DF2": {"on_each_member's_sign": {"agree": 12, "disagree": 0, "too_close_to_tell": 3}, "on_each_pair's_order": {"agree": 49, "disagree": 0, "too_close_to_tell": 56}, "mean_difference": 0.0113, "mean_absolute_difference_as_percent_of_the_mean_size": 1.8, "mean_absolute_difference_in_changes_between_members_as_percent_of_their_mean_size": 1.6}}}]}